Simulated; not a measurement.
{"property": "binding of a point defect to a dislocation", "host": "Mo", "host_structure": "bcc", "dislocation": "⟨100⟩ edge dislocation", "burgers_vector": "⟨100⟩, 3.13 Å long", "line": "⟨011⟩", "glide_plane": "{011}", "defect": "interstitial N", "series": ["Interstitials at the ⟨100⟩ edge dislocation in Mo, by defect", "Interstitial N at the dislocations of Mo, by dislocation", "Interstitial N at the ⟨100⟩ edge dislocation in bcc elements, by host"], "definition": "The defect's energy in the perfect crystal less that at its best place found at the core, each over the same cell without it, so that a positive value means attraction. The defect is defined by the atoms added and removed, and may take any shape.", "cell": "A periodic cell of 588 atoms, 8.9 Å long along the line, has two straight dislocations of opposite sign. Each lies 20 Å from the nearest other, and the cell was strained to cancel its mean normal stresses across the line, which leaves shear stresses of up to 0.5 GPa. One dislocation takes the defect.", "method": "Plane-wave PAW DFT in our DFT code, at 0 K, with no vibrations or spin–orbit coupling. Every run has a cutoff of 330 eV (the middle of its fade, and below the program's default for many elements) and Gaussian smearing of 0.25 eV. PBEsol relaxed the structures, at its own lattice. The values in r²SCAN and RPBE are single points on those, scaled to each one's own volume. Each supercell's energy follows our DFT code's search for lower electronic states, magnetic ones included. The reference is a perfect supercell of 252 atoms with the same length along the line. Forces are under 0.02 eV/Å, with the atoms over 11 Å across the line from the defect held, on a 1×1×2 k-mesh that is shifted by a quarter step. Half-shifted meshes of 2×2×7 and 3×3×7 in the two cells, run from the same moments with no new search, change PBEsol's binding by +0.00 eV, which is added to each method's value. They also decide between places within 0.08 eV.", "search": "At the core the learned potential PET-MAD made 88 relaxations, from unlike hollows and other places and from random leaps. DFT relaxed 3 structures: the lowest of those. The perfect crystal was searched likewise, with 1 in DFT.", "known_errors": "This kind of calculation narrowly missed its check against measurements. r²SCAN gave 9 of 13 bindings within a factor of 1.5 (median error 18%), while H in Al, N in Fe, O in Ta and Ag in Al were 36 to 70% too weak. Differences between like cases had 13 of 16 signs right, but a median error of 53%, where 50% was allowed. That covers only the hosts Al, Fe, Ni, Cu, Ag, Ta and W. In a test with embedded-atom potentials, this cell bound a vacancy 3% more strongly in W and 0% more strongly in Fe than a cell over twice as wide. In 5 DFT repeats, a line at least half as long again changed the binding by 0.015 eV (3%) on average. In 11 random cases, a search twice as wide and from another seed changed none by over 0.03 eV (3%). On nine bindings in Al, Cu, Mo and W, eight of them in smaller cells, r²SCAN in VASP differed by 0.012 eV (2%) on average, and by at most 0.035 eV (9%). On 27 in Al, Nb and Ta it differed by 0.029 eV (4%) on average, and most for Fe, whose moments differed too: by 0.12 eV (14%) in Ta, and by 0.23 eV in Nb, where our DFT code found no binding. In 58 tests of r²SCAN, PBEsol and RPBE on small cells, these settings gave forces within 0.5% of those at 600 eV with the default cores.", "binding_energy_eV": {"PBEsol": 2.57, "r²SCAN": 2.64, "RPBE": 2.41}, "agreement": "All find attraction. They span 0.23 eV, or 9% of their mean size.", "by_place": {"about": "PBEsol's binding at each unlike place that it relaxed, on the relaxations' mesh, plus the finer meshes' change of the best place's binding. So the other rows can be 0.1 eV off.", "columns": ["x from the core's middle (Å)", "y", "the clean site's volume (% over the crystal's)", "nearest atoms", "binding (eV)"], "rows": [[-0.8, 3.1, 14.4, "6 Mo at 2.07–2.14 Å", 2.57], [0.0, 1.8, 13.5, "4 Mo at 1.97–1.98 Å", 2.36], [-2.6, 3.3, 8.2, "6 Mo at 2.07–2.14 Å", 2.18]]}, "structures_in_PBEsol": {"about": "Of the main states. Atoms are given in Å from the guest, with z along the line, and at the core y normal to {011}. The crystal's nearest neighbours are 2.71 Å apart. An interstitial's clean site is the six nearest atoms of the clean cell. A Löwdin charge depends on its basis, and suits only a comparison of the two places.", "clean_core": {"atoms_unlike_the_crystal's_by_common_neighbour_analysis_in_4.43_ang_of_line": {"other": 12}}, "at_the_core": {"ang_from_the_core's_middle": 3.2, "side": "away from the extra half-plane (stretched)", "clean_site's_Voronoi_volume_percent_over_the_crystal's": 14.4, "nearest_atoms": "6 Mo at 2.07–2.14 Å", "host_atoms_that_moved_over_0.3_bonds": 0, "Lowdin_charge_e": -0.67, "moment_added_to_the_cell_muB": 0.0, "atoms": ["N 0.00 0.00 0.00", "Mo 2.07 -0.06 0.00", "Mo -0.73 -1.96 0.00", "Mo -2.12 0.27 0.00", "Mo 0.09 -0.02 2.13", "Mo 0.09 -0.02 -2.13", "Mo -0.01 2.14 0.00", "Mo 1.71 2.17 -2.22", "Mo 1.71 2.17 2.22", "Mo -1.70 2.30 2.22", "Mo -1.70 2.30 -2.22", "Mo -2.26 -1.86 2.22", "Mo -2.26 -1.86 -2.22", "Mo 2.32 -2.07 2.26", "Mo 2.33 -2.07 -2.25", "Mo 3.38 2.24 0.00"]}, "in_the_perfect_crystal": {"nearest_atoms": "6 Mo at 1.94–2.15 Å", "host_atoms_that_moved_over_0.3_bonds": 0, "Lowdin_charge_e": -0.64, "moment_added_to_the_cell_muB": 0.0, "atoms": ["N 0.00 0.00 0.00", "Mo 0.00 -1.37 -1.37", "Mo 0.00 1.37 1.37", "Mo 1.52 -1.08 1.07", "Mo 1.52 1.08 -1.06", "Mo -1.53 1.08 -1.07", "Mo -1.52 -1.08 1.06", "Mo 0.00 1.10 -3.32", "Mo 0.00 -1.10 3.32", "Mo 0.00 -3.35 1.07", "Mo 0.00 3.35 -1.07", "Mo 3.14 -1.13 -1.13", "Mo -3.14 1.13 1.13", "Mo 3.14 1.13 1.13", "Mo -3.14 -1.13 -1.13", "Mo 1.59 -1.13 -3.37", "Mo -1.59 1.13 3.37", "Mo 1.60 1.13 3.37", "Mo -1.60 -1.13 -3.37", "Mo 1.59 -3.38 -1.14", "Mo -1.59 3.38 1.14", "Mo 1.59 3.38 1.14", "Mo -1.59 -3.38 -1.14"]}}, "run_times": ["PBEsol relaxation of the host alone in the dipole's cell, with a search for lower electronic states, in our DFT code (588 atoms): 166 s on one H200.", "a search of a defect's sites and shapes, with the learned potential PET-MAD, 2 runs (252 to 588 atoms): 150 to 277 s each on 16 vCPUs (Intel Xeon).", "PBEsol relaxation of the defect in the dipole's cell, with a search for lower electronic states, in our DFT code, 3 runs (589 atoms): 166 to 171 s each on one H100.", "PBEsol single point of the host alone in the dipole's cell, on a finer mesh, in our DFT code (588 atoms): 70 s on one H200.", "PBEsol single point of the defect in the dipole's cell, on a finer mesh, in our DFT code (589 atoms): 88 s on one H100.", "r²SCAN single point of the defect in the dipole's cell, with a search for lower electronic states, in our DFT code (589 atoms): 262 s on one H100.", "r²SCAN single point of the host alone in the dipole's cell, with a search for lower electronic states, in our DFT code (588 atoms): 254 s on one H200.", "RPBE single point of the defect in the dipole's cell, with a search for lower electronic states, in our DFT code (589 atoms): 138 s on one H100.", "RPBE single point of the host alone in the dipole's cell, with a search for lower electronic states, in our DFT code (588 atoms): 136 s on one H200.", "PBEsol relaxation of the host alone in the perfect supercell, with a search for lower electronic states, in our DFT code (252 atoms): 1,207 s on 16 vCPUs (AMD EPYC).", "PBEsol relaxation of the defect in the perfect supercell, with a search for lower electronic states, in our DFT code (253 atoms): 1,420 s on 16 vCPUs (AMD EPYC).", "PBEsol single point of the host alone in the perfect supercell, on a finer mesh, in our DFT code (252 atoms): 23 s on one H200.", "PBEsol single point of the defect in the perfect supercell, on a finer mesh, in our DFT code (253 atoms): 31 s on one H100.", "r²SCAN single point of the defect in the perfect supercell, with a search for lower electronic states, in our DFT code (253 atoms): 53 s on one H100.", "r²SCAN single point of the host alone in the perfect supercell, with a search for lower electronic states, in our DFT code (252 atoms): 2,073 s on 16 vCPUs (AMD EPYC).", "RPBE single point of the defect in the perfect supercell, with a search for lower electronic states, in our DFT code (253 atoms): 32 s on one H100.", "RPBE single point of the host alone in the perfect supercell, with a search for lower electronic states, in our DFT code (252 atoms): 1,298 s on 16 vCPUs (AMD EPYC)."]}